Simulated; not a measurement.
{"property": "segregation of a dopant, solute or vacancy to a planar fault", "host": "GaN", "host_structure": "wurtzite", "fault": "extrinsic stacking fault on (0 0 0 1)", "guest": "As on a site of N, neutral", "series": ["Guests on sites of N at the extrinsic stacking fault on (0 0 0 1) in wurtzite GaN"], "definition": "A segregation energy is that of the cell with the guest at a site, less that with it at the reference, 13.9 Å from the fault's middle. A negative one means that the fault binds the guest. The record is for this charge alone, which needn't be the stable one.", "method": "r²SCAN, with plane waves and PAW, in a fixed periodic cell of 264 sites, in which the faults lie 29 Å apart and the guest 11.0 Å from its images. The learned potential PET-MAD, which knows no charge, relaxed 24 starts, with the guest or its neighbours pushed off each site. r²SCAN relaxed every atom, from each ideal site, shaken and without symmetry. The plane waves faded out smoothly about a cutoff of 510 eV, with Gaussian smearing of 0.01 eV, and energies are taken to zero width. The k-mesh was 2×2×1, shifted off Γ. The DFT code's search for lower electronic states ran on each final structure, and included magnetic ones. HSE06 and PBEsol repeated the main sites as single points on r²SCAN's structures, at 480 and 480 eV. The structures were scaled by 1.000 for PBEsol, which brings the pure host to that functional's own volume. There is no spin–orbit coupling, and no vibration or temperature. Neighbours are listed out to 2.37 Å, or to 1.22 times the nearest one's distance if that is more.", "known_errors": "No segregation energy has been checked against a measurement. Wider or longer cells moved ten guests' energies by 0.003 eV (3%) on average, and at most by 0.019. A search with about three times the starts, and harder shakes, changed one of 32 cases drawn at random by over 0.01 eV: an interstitial H, by 0.08. None of those guests had a lone pair.", "segregation_energy_on_the_site_nearest_the_fault's_middle_eV": {"r2SCAN": -0.091, "HSE06": -0.109, "PBEsol": -0.07}, "agreement": "The methods agree on the sign. They span 0.039, or 43% of their mean size.", "lowest_site_near_the_fault": {"height_ang": -1.62, "segregation_energy_eV": {"r2SCAN": -0.104, "HSE06": -0.124, "PBEsol": -0.082}}, "sites": [{"height_ang": 0.98, "segregation_energy_eV": {"r2SCAN": -0.091, "HSE06": -0.109, "PBEsol": -0.07}, "r2SCAN": {"without_the_guest": {"stacking": "cubic", "neighbours_ang": "3 Ga at 1.947, 1 Ga at 1.953", "bader_charge_e": -1.66}, "neighbours_ang": "3 Ga at 2.249, 1 Ga at 2.259", "move_off_the_site_ang": 0.01, "bader_charge_e": -1.0, "gap_on_a_mesh_that_misses_the_band_edges_eV": 2.68}}, {"height_ang": -1.62, "segregation_energy_eV": {"r2SCAN": -0.104, "HSE06": -0.124, "PBEsol": -0.082}, "r2SCAN": {"without_the_guest": {"stacking": "cubic", "neighbours_ang": "3 Ga at 1.947, 1 Ga at 1.954", "bader_charge_e": -1.66}, "neighbours_ang": "3 Ga at 2.249, 1 Ga at 2.263", "move_off_the_site_ang": 0.02, "bader_charge_e": -1.0, "gap_on_a_mesh_that_misses_the_band_edges_eV": 2.61}}, {"height_ang": 3.57, "segregation_energy_eV": {"r2SCAN": -0.047}, "r2SCAN": {"without_the_guest": {"stacking": "cubic", "neighbours_ang": "3 Ga at 1.948, 1 Ga at 1.953", "bader_charge_e": -1.66}, "neighbours_ang": "4 Ga at 2.252", "move_off_the_site_ang": 0.03, "bader_charge_e": -1.01, "gap_on_a_mesh_that_misses_the_band_edges_eV": 2.73}}, {"height_ang": -4.21, "segregation_energy_eV": {"r2SCAN": -0.052}, "r2SCAN": {"without_the_guest": {"stacking": "hexagonal", "neighbours_ang": "3 Ga at 1.946, 1 Ga at 1.952", "bader_charge_e": -1.66}, "neighbours_ang": "3 Ga at 2.249, 1 Ga at 2.267", "move_off_the_site_ang": 0.01, "bader_charge_e": -1.01, "gap_on_a_mesh_that_misses_the_band_edges_eV": 2.56}}, {"height_ang": -11.99, "segregation_energy_eV": {"r2SCAN": 0.0}, "r2SCAN": {"without_the_guest": {"stacking": "hexagonal", "neighbours_ang": "4 Ga at 1.948", "bader_charge_e": -1.67}, "neighbours_ang": "3 Ga at 2.251, 1 Ga at 2.263", "move_off_the_site_ang": 0.03, "bader_charge_e": -1.02, "gap_on_a_mesh_that_misses_the_band_edges_eV": 2.62}}, {"height_ang": 13.94, "role": "the reference", "stands_at_eV": 0.0, "r2SCAN": {"without_the_guest": {"stacking": "hexagonal", "neighbours_ang": "4 Ga at 1.948", "bader_charge_e": -1.67}, "neighbours_ang": "3 Ga at 2.251, 1 Ga at 2.263", "move_off_the_site_ang": 0.03, "bader_charge_e": -1.02, "gap_on_a_mesh_that_misses_the_band_edges_eV": 2.65}}], "change_in_the_fault's_energy_for_each_percent_of_those_sites_mJ_per_m2": {"about": "It's an estimate for dilute guests spread at random, with no segregation. One part sums the energies on the 4 atomic planes of N nearest the fault, and is uncertain by about 0.4, from the reference alone. The other is from the fault's own stress, as each per cent changes the lattice by +0.253%, taken as alike along all axes.", "r2SCAN": -3.9, "its_parts": {"from_the_sites": -5.4, "from_the_lattice": 1.4}}, "relaxation_volume_at_the_reference_from_the_cell's_pressure_r2SCAN_ang3": 17.2, "clean_fault_r2SCAN": {"energy_mJ_per_m2": 78.7, "expansion_along_the_normal_ang": 0.013, "volume_for_each_site_ang3": 11.38}, "perfect_crystal_r2SCAN": {"space_group": "P6_3mc (186)", "unstrained_cell_to_which_the_indices_refer": {"a_ang": 3.184, "b_ang": 3.184, "c_ang": 5.184, "alpha": 90.0, "beta": 90.0, "gamma": 120.0}, "bulk_modulus_at_fixed_shape_and_sites_GPa": 197, "unstrained_gap_eV": 2.37}, "structures_r2SCAN": {"about": "The atoms are those nearest the guest, in Å from it, with z along the fault's normal.", "cell_ang": [[9.551, -5.514, 0.0], [0.0, 11.029, 0.0], [0.0, 0.0, 28.526]], "at_a_height_of_0.98_ang": ["As 0.000 0.000 0.000", "Ga 1.834 1.059 0.757", "Ga 0.000 -2.118 0.757", "Ga -1.834 1.059 0.757", "Ga 0.000 0.000 -2.259", "N 1.643 2.833 0.010", "N 3.274 0.007 0.010", "N 1.631 -2.839 0.010", "N -1.643 2.832 0.010", "N -1.632 -2.839 0.010", "N -3.275 0.007 0.010", "N -1.639 -0.946 -2.680", "N 1.638 -0.946 -2.680", "N 0.000 1.893 -2.680", "N 1.644 0.949 2.691", "N 0.000 -1.898 2.691", "N -1.644 0.949 2.691"], "at_the_reference": ["As 0.000 0.000 0.000", "Ga -1.830 1.056 0.778", "Ga 1.830 1.056 0.778", "Ga 0.000 -2.113 0.778", "Ga 0.000 0.000 -2.263", "Ga 0.000 0.000 3.236", "N -1.641 0.947 -2.668", "N 0.000 -1.894 -2.668", "N 1.640 0.947 -2.668", "N 1.647 2.828 0.028", "N 3.273 0.012 0.029", "N -1.626 -2.841 0.028", "N 1.626 -2.841 0.028", "N -3.273 0.012 0.028", "N -1.647 2.828 0.028", "N -1.640 0.947 2.705", "N 0.000 -1.894 2.705", "N 1.640 0.947 2.705"]}, "run_times": ["r²SCAN relaxation of the perfect crystal, in the DFT code (4 atoms): 12 s on 8 vCPUs (AMD EPYC).", "r²SCAN relaxation of a fault, with single points of it and of the perfect crystal, in the DFT code (22 atoms): 70 s on 16 vCPUs (AMD EPYC).", "a search of a guest's sites and forms on the learned potential PET-MAD (264 atoms): 317 s on 16 vCPUs (AMD EPYC).", "r²SCAN runs of the wide cell without a guest, in the DFT code, 2 runs (264 atoms): 40 to 280 s each on 16 vCPUs (AMD EPYC, Intel Xeon).", "r²SCAN relaxation and single point of a guest at one site, in the DFT code, 6 runs (264 atoms): 562 to 1,827 s each on 16 vCPUs (AMD EPYC, Intel Xeon, Intel Xeon 6975P-C).", "HSE06 single points on r²SCAN's structures, in the DFT code (264 atoms): 105 s on one H100.", "PBEsol search for the perfect crystal's volume, in the DFT code (4 atoms): 4 s on 8 vCPUs (AMD EPYC).", "PBEsol single points on r²SCAN's structures, in the DFT code, 3 runs (264 atoms): 288 to 487 s each on 16 vCPUs (AMD EPYC, Intel Xeon, Intel Xeon 6975P-C)."]}